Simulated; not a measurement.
{"subject": "a clean grain boundary", "material": "TaN (WC type)", "boundary": "(32-52) twin boundary", "method": "Plane-wave PAW DFT in our DFT code, at 0 K, without vibrations or spin–orbit coupling. The cell is a periodic bicrystal of 84 atoms, with two equivalent boundaries about 12 Å apart. r²SCAN relaxed its atoms (to 0.01 eV/Å, from a shaken start in place of the program's test for saddles) and its third vector, with the other two held at r²SCAN's bulk lattice. The boundary's energy is the bicrystal's excess over the perfect crystal, on the same k-points in the plane. The work of separation is the energy to part one boundary into two faces in the same repeat, so it has no plastic work and no larger reconstruction. The faces are as the cut leaves them, and may keep part of the boundary. r²SCAN relaxed the faces on a coarser mesh, and their energy is on the bicrystal's. The values in PBEsol and RPBE are single points on r²SCAN's structures, scaled evenly to each method's own bulk volume. The bicrystal's mesh has 86 k-points, a Gaussian smearing of 0.15 eV is extrapolated to none, and the smooth cutoff's middle is 510 eV in r²SCAN, 480 eV in PBEsol and 480 eV in RPBE. The search for lower electronic states was on for these energies.", "search": "Potentials only proposed the structures. 1,781 trials, many with annealing, varied the grains' slide and the boundary's number of atoms, in repeats of up to 2 coincidence cells, at the crystal's own composition. Most ran on the learned potential NEP89, and the learned potential PET-MAD ranked the best. The first two searches, which were independent, ended on the same energy. r²SCAN relaxed 5 candidates, and this is the lowest that ended soundly, or the simplest within 0.003 J/m² plus 0.7% of it. The cut is the weakest that the potential found among 75 flat and wavy ones, with the two weakest compared in r²SCAN.", "lab_check": "Our energies of conducting compounds' boundaries have no lab check, as we found no usable measurement.", "our_tests": "These are of samples from all our crystals. Of 62 boundaries searched again, about three times as long and from other seeds, 4 fell by 3 to 5% in energy and no other by over 1%. In 30, grains 1.7 times as thick changed the energy by 1.3% on average (at most 6.5%), and the excess volume by 0.03 Å (10% of its mean). Relaxing 13 again, with no symmetry and the program's own tolerances and test for saddles, left 12 within 0.5%, while one grain of the other transformed. On six, VASP's r²SCAN was within 3% of our DFT code's in the work of separation, and in the energy within 4%, or 0.003 J/m² for a twin of 0.02.", "doubts": ["Its work of separation is an upper bound, as a larger repeat or a further search may find a weaker cut."], "geometry": {"relation": "The upper grain is the lower one turned by 180° about the boundary's normal.", "disorientation_deg": 63, "lower_grain's_directions": {"x": "[-12-1-3]"}, "r²SCAN_lattice_constants_A": [2.937, 2.937, 2.885], "in_series": ["twins by 180° about the boundary's normal"]}, "boundary_energy_J_m2": {"r²SCAN": 2.85, "PBEsol": 2.824, "RPBE": 2.442}, "work_of_separation_J_m2": {"r²SCAN": 4.11, "PBEsol": 4.33, "RPBE": 3.34}, "agreement": "The methods agree on the sign of the boundary's energy, and span 14% of r²SCAN's value. The methods agree on the sign of the work of separation, and span 24% of r²SCAN's value.", "r²SCAN_plain_faces": {"about": "r²SCAN relaxed the perfect crystal's slab, 14 Å thick or more and in its smallest repeat, at the flat cut on this plane that the potential found weakest. Where the grains' planes differ, it's the mean of their two slabs. The work to those faces is the work of that cleaving less the boundary's energy.", "work_of_cleaving_the_perfect_crystal_J_m2": 6.97, "work_of_separation_to_those_faces_J_m2": 4.12}, "r²SCAN_form": {"about": "A bond joins unlike atoms within 2.78 Å, so any between like atoms go uncounted. An atom is disturbed if its nearest shells, of twelve or more atoms, lie, as a root mean square, over a tenth of the shortest bond from their places in either grain. A hole's radius is the distance from its middle to the nearest nucleus. Counts are for one boundary.", "excess_volume_A3_per_A2": 0.41, "repeat_in_coincidence_cells": 1, "repeat's_area_A2": 39.8, "the_boundary's_plane_is": "no mirror or glide plane", "disturbed_atoms_per_nm2": 47.7, "net_bonds_missing_per_nm2": 15.1, "bonds_cut_in_separation_per_nm2": 20.1, "shortest_distances_A": {"bicrystal": {"N–N": 2.65, "N–Ta": 2.01, "Ta–Ta": 2.83}, "bulk": {"N–N": 2.88, "N–Ta": 2.23, "Ta–Ta": 2.88}}, "roomiest_hole's_radius_A": {"bicrystal": 2.04, "bulk": 1.84}}, "r²SCAN_sites": {"about": "The 12 most disturbed of the boundary's unlike sites, and then the bulk's.", "columns": ["element", "height_over_the_boundary_A", "in_each_repeat", "bonds", "shortest_bond_A", "mean_bond_A", "voronoi_volume_A3", "bader_charge_e"], "rows": [["N", -0.82, 1, 6, 2.07, 2.32, 12.0, -1.65], ["N", 0.97, 1, 5, 2.12, 2.19, 12.4, -1.69], ["Ta", 0.15, 1, 4, 2.01, 2.17, 13.1, 1.43], ["Ta", 1.64, 1, 5, 2.15, 2.25, 12.8, 1.51], ["N", -0.6, 1, 5, 2.13, 2.2, 11.8, -1.64], ["N", 1.74, 1, 5, 2.01, 2.12, 10.6, -1.7], ["Ta", -1.39, 1, 6, 2.21, 2.29, 11.6, 1.7], ["Ta", 0.07, 1, 5, 2.07, 2.23, 12.2, 1.6], ["Ta", -0.83, 1, 5, 2.13, 2.22, 12.1, 1.55], ["Ta", -1.92, 1, 5, 2.18, 2.22, 12.0, 1.43], ["N", -2.23, 1, 5, 2.1, 2.2, 11.6, -1.6], ["N", 2.66, 1, 5, 2.15, 2.21, 12.3, -1.64], ["Ta", "bulk", null, 6, 2.23, 2.23, 10.8, 1.66], ["N", "bulk", null, 6, 2.23, 2.23, 10.8, -1.66]]}, "r²SCAN_other_forms": [{"repeat_in_coincidence_cells": 1, "boundary_energy_J_m2": 2.863, "excess_volume_A3_per_A2": 0.48}, {"repeat_in_coincidence_cells": 1, "boundary_energy_J_m2": 3.24, "excess_volume_A3_per_A2": 0.56}], "r²SCAN_structure": {"about": "The relaxed bicrystal, in Cartesian Å. One boundary lies at z = 11.77, and the other at about 0.", "cell": [[4.116, 0.0, 0.0], [0.146, 9.676, 0.0], [0.0, 0.0, 23.542]], "atoms": ["Ta 3.94 2.49 0.07", "Ta 2.39 7.36 0.15", "N 4.05 4.56 0.56", "N 0.66 0.72 0.97", "Ta 1.93 4.16 1.18", "Ta 2.82 0.12 1.64", "N 1.94 6.22 1.74", "N 2.86 2.33 2.02", "Ta 3.99 5.84 2.31", "N 3.88 8.01 2.66", "Ta 0.80 1.87 2.75", "N 0.85 4.06 3.17", "Ta 1.89 7.58 3.35", "N 1.79 0.09 3.64", "Ta 2.91 3.61 3.87", "N 2.94 5.81 4.26", "Ta 3.99 9.32 4.38", "N 3.90 1.84 4.75", "Ta 0.88 5.36 4.98", "N 0.90 7.56 5.33", "Ta 1.84 1.39 5.47", "N 1.89 3.59 5.85", "Ta 2.96 7.11 6.06", "N 2.99 9.31 6.39", "Ta 3.94 3.14 6.57", "N 3.98 5.34 6.95", "Ta 0.93 8.86 7.12", "N 0.84 1.37 7.45", "Ta 1.93 4.89 7.67", "N 1.94 7.10 8.05", "Ta 2.89 0.93 8.18", "N 2.95 3.13 8.55", "Ta 4.00 6.65 8.80", "N 4.04 8.87 9.08", "Ta 0.89 2.68 9.26", "N 0.99 4.79 9.54", "Ta 1.94 8.40 9.85", "N 1.88 0.88 10.14", "Ta 3.08 4.49 10.38", "Ta 3.95 0.44 10.95", "N 2.64 6.64 10.95", "N 4.00 2.55 11.17", "Ta 0.32 7.18 11.84", "Ta 1.88 2.32 11.92", "N 0.21 5.12 12.33", "N 3.60 8.95 12.74", "Ta 2.34 5.51 12.95", "Ta 1.44 9.56 13.41", "N 2.32 3.46 13.51", "N 1.40 7.34 13.79", "Ta 0.28 3.84 14.08", "N 0.38 1.66 14.43", "Ta 3.46 7.80 14.52", "N 3.41 5.61 14.94", "Ta 2.37 2.09 15.12", "N 2.47 9.58 15.42", "Ta 1.36 6.06 15.65", "N 1.32 3.86 16.03", "Ta 0.28 0.36 16.15", "N 0.36 7.83 16.52", "Ta 3.38 4.31 16.75", "N 3.36 2.11 17.10", "Ta 2.42 8.28 17.24", "N 2.37 6.09 17.62", "Ta 1.30 2.56 17.83", "N 1.27 0.37 18.16", "Ta 0.32 6.53 18.34", "N 0.28 4.33 18.72", "Ta 3.33 0.82 18.89", "N 3.43 8.30 19.23", "Ta 2.34 4.78 19.45", "N 2.32 2.57 19.83", "Ta 1.37 8.75 19.95", "N 1.32 6.55 20.32", "Ta 0.26 3.03 20.57", "N 0.22 0.81 20.85", "Ta 3.37 6.99 21.03", "N 3.28 4.89 21.32", "Ta 2.32 1.28 21.62", "N 2.38 8.79 21.91", "Ta 1.19 5.18 22.16", "Ta 0.31 9.24 22.72", "N 1.62 3.04 22.72", "N 0.27 7.12 22.94"]}, "notes_on_the_results": {"doubts": ["In r²SCAN, PBEsol and RPBE the cleaved cell is spin-polarised."]}, "run_times": ["search for the boundary's low forms, on the learned potential NEP89 (in LAMMPS) and the learned potential PET-MAD, 2 runs: 945 to 992 s each on 16 vCPUs (AMD EPYC).", "r²SCAN relaxation of the bulk, in our DFT code (2 atoms): 33 s on 16 vCPUs (AMD EPYC).", "r²SCAN relaxation of one form of the boundary, with single points of it and of the perfect crystal, in our DFT code, 4 runs (84 to 96 atoms): 894 to 2,317 s each on 16 vCPUs (AMD EPYC, Intel Xeon).", "r²SCAN relaxation of one form of the boundary, with single points of it and of the perfect crystal, in our DFT code (176 atoms): 2,180 s on 32 vCPUs (Intel Xeon).", "r²SCAN single points of the bicrystal and the perfect crystal, in our DFT code (84 atoms): 3,431 s on 16 vCPUs (Intel Xeon).", "search for the weakest cut, on the learned potential PET-MAD (84 atoms): 154 s on 16 vCPUs (AMD EPYC).", "r²SCAN relaxation and single point of the cleaved cell, in our DFT code, in which at least one calculation stopped for want of memory, 2 runs (84 atoms): 1,419 to 1,525 s each on 16 vCPUs (AMD EPYC 9755, Intel Xeon).", "r²SCAN relaxation and single point of the cleaved cell, in our DFT code, 2 runs (84 atoms): 7,615 to 10,935 s each on 32 vCPUs (AMD EPYC 9755, Intel Xeon).", "PBEsol relaxation of the bulk, in our DFT code (2 atoms): 27 s on 16 vCPUs (AMD EPYC).", "PBEsol single points of the bicrystal and the perfect crystal, in our DFT code (84 atoms): 36 s on one H100.", "PBEsol single point of the cleaved cell, in our DFT code (84 atoms): 64 s on one H100.", "RPBE relaxation of the bulk, in our DFT code (2 atoms): 26 s on 16 vCPUs (AMD EPYC).", "RPBE single points of the bicrystal and the perfect crystal, in our DFT code (84 atoms): 58 s on one H100.", "RPBE single point of the cleaved cell, in our DFT code (84 atoms): 51 s on one H100.", "r²SCAN single points of the bicrystal and the perfect crystal, in our DFT code, 2 runs (88 to 96 atoms): 64 to 70 s each on one H100.", "search for the perfect crystal's weakest flat cut, on the learned potential PET-MAD (52 atoms): 28 s on 8 vCPUs (AMD EPYC).", "r²SCAN relaxation and single point of the cleaved cell, in our DFT code (52 atoms): 164 s on one H100."]}